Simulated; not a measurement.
{"material": "Fm-3m Ni(110) on R-3m RbDyO₂(10-14)", "family": "metals on semiconductors and insulators", "design": {"substrate": "RbDyO2", "film": "Ni", "fit": 1}, "method": "One abrupt interface between two stoichiometric slabs in vacuum, at 0 K, with the film strained to the substrate. Indices are on the axes of each space group's standard setting. Each crystal was relaxed beforehand in r²SCAN+rVV10 in VASP. The learned potential PET-MAD ranked its faces and endings, and with D3 chose the arrangement, and but for magnetic metals and some other magnets set the film's thinning and inner displacements and each slab's far face, which DFT holds as they are. r²SCAN+rVV10 in our DFT code (PAW, 480 eV, dipole correction) relaxed up to 6 Å on each side of the interface, and the same atoms of each slab alone, for up to three pairs of endings. The values are those of the pair with the highest work of separation less the cost of its two cuts, which is the potential's less what the bare slabs gain in DFT. Band edges are those of the unstrained bulk crystals in HSE06, plus any spin–orbit shift from r²SCAN in VASP, lined up by the atoms' potentials in each slab's middle, and followed to the interface along any field there.", "check_against_measurements": {"summary": "The barriers were compared with published measurements on 249 pairs, whatever face was measured and with a pair's two barriers related by its measured gap, and were 0.45 eV off for electrons and 0.53 for holes (root mean square), with the largest misses on wide gaps. Their differences between two substrates under one metal beat predicting none, though for electrons only narrowly without the gaps of over 5 eV, but those between two metals on one substrate didn't: they were 0.44 eV off against 0.38, though 70% of those measured at 0.2 eV or more had the right sign. The works were compared with those of 62 pairs, mostly from liquid drops on ceramics or glass and then raised by 28% (the median by which the solid metals' calculated surface energies exceed their liquids' measured surface tensions), and were 0.76 J/m² too high on average, most of all on nitrides, SiC and diamond, and their differences were worse than predicting none (1.04 against 0.54 J/m²). The dipole is unchecked. Where two metals' barriers were calculated to differ by 0.65 eV or more, the measured difference was typically a third of that, so a ranking of metals is the calculation's, and may not hold in real contacts. The 25 electron barriers that were calculated at 0.6 eV or less, with 1.5 eV or more for holes, were 0.5 eV too low on average. About a fifth of the library was added after this comparison: most of its magnets, ordered alloys and semimetals, every crystal of over 24 atoms, and those with Pr, Nd or a noble gas. Eleven electron barriers with those metals, seven of them Cr's, were then 0.77 eV off, or 0.43 without Cr on BN, which was 2.2 eV too low. Three more were stopped unfinished.", "properties": {"electron barrier": {"bar": "missed, with an error in a change of substrate of 0.63 eV, against a bar of 0.40 and 1.31 for predicting no change", "least_change_taken_as_resolved": "0.65 eV"}, "hole barrier": {"bar": "missed, with an error in a change of substrate of 0.80 eV, against a bar of 0.40 and 1.71 for predicting no change", "least_change_taken_as_resolved": "0.8 eV"}}, "failed": {"a barrier's change between two metals on one substrate": "an error of 0.44 eV, against a bar of 0.40 and 0.38 for predicting no change", "work of separation": "an error in a change of 1.04 J/m², against a bar of 0.45 and 0.54 for predicting no change"}}, "known_limit": "Against measurements of liquid metals on crystals with a gap, this method's works of separation did worse than predicting no change. They are those of ideal, clean faces, and can be many times the measured ones, above all on diamond, SiC and nitrides. Where our DFT code holds a lanthanide's 4f shell in the core, it uses pslibrary's PAW files with an added f projector. That projector was set by agreement with VASP, so a repeat in VASP isn't wholly independent.", "warnings": ["The 4f electrons of Dy are held in the core, as for a trivalent atom, by pslibrary's PAW files with an added f projector that was set by agreement with VASP.", "Nothing tests how far the two crystals would react in time, or whether this interface could be grown. Other faces, endings or oxygen contents can give very different values."], "substrate": {"formula": "RbDyO2", "space_group": "R-3m", "lattice_lengths_A": [3.466, 3.466, 19.428], "face": "(10-14)", "cells_in_the_ending": 1, "outer_planes_before_relaxing": "RbDyO, O at 0.5 Å, RbDyO at 2.7 Å", "on_the_relaxed_bare_face": "each element's outermost atom lies at a depth of 0.0 Å for Rb, 0.2 Å for O and 0.5 Å for Dy", "hse06_gap_eV": 5.04, "r2scan_rvv10_gap_without_spin_orbit_coupling_eV": 4.04, "spin_orbit_coupling_included": true, "bare_ionisation_energy_eV": 4.73, "bare_electron_affinity_eV": -0.31}, "film": {"formula": "Ni", "space_group": "Fm-3m", "lattice_lengths_A": [3.469, 3.469, 3.469], "face": "(110)", "cells_in_the_ending": 1, "outer_planes_before_relaxing": "Ni, Ni at 1.2 Å, Ni at 2.5 Å", "note": "The lattice lengths are the unstrained crystal's, and the bare levels the strained film's.", "bare_work_function_eV": 4.3}, "fit": "3 cells of Ni(110) on 1 of RbDyO₂(10-14), with [001] along [1-210], in 26.4 Å² and 62 atoms; the film is strained by +3.5% and −0.1% in the plane and −1.9% along its normal", "values": {"electron_barrier_eV": 1.78, "hole_barrier_eV": 3.26, "work_of_separation_J_per_m2": 1.7, "shortest_distance_across_A": 1.96, "interface_dipole_eV": 2.83}, "standard_errors": {}, "definitions": {"electron_barrier_eV": "The substrate's conduction edge less the Fermi level.", "hole_barrier_eV": "The Fermi level less the substrate's valence edge.", "work_of_separation_J_per_m2": "The energy to part the interface into two relaxed slabs, with the film still strained.", "shortest_distance_across_A": "The shortest distance between an atom of the substrate and one of the film.", "interface_dipole_eV": "How far joining raises the film's levels against the substrate's, from where a common vacuum level puts them."}, "search": ["the learned potential PET-MAD, with D3's dispersion, relaxed 32 placings, and has a work of separation of 1.77 J/m² for this one", "RbDyO₂ ends, before relaxing and in one cell of its face, in RbDyO, O at 0.5 Å, RbDyO at 2.7 Å", "the potential has no spin, and was given Y in place of Dy", "in the search, ferromagnetic Ni kept its bulk's structure throughout"], "other_endings": [], "bonding": "shortest distance across 1.96 Å (Ni–O, the film's atom first); contacts within 1.17 times their covalent radii and 0.7 Å of both atoms' shortest: Ni–O 7.6 per nm² at 1.96–2.11 Å, Ni–Rb 15.2 per nm² at 2.93–3.62 Å, Ni–Dy 3.8 per nm² at 3.15 Å", "structure": {"cell_A": [[3.466, 0.0, 0.0], [0.0, 7.613, 0.0], [0.0, 0.0, 44.8]], "symbols": "O Rb Dy O O Rb Dy O O Rb Dy O O Rb Dy O O Rb Dy O O Rb Dy O O Rb Dy O O Rb Dy O Ni Ni Ni Ni Ni Ni Ni Ni Ni Ni Ni Ni Ni Ni Ni Ni Ni Ni Ni Ni Ni Ni Ni Ni Ni Ni Ni Ni Ni Ni", "substrate_atoms": 32, "positions_from_the_learned_potential_A": [[3.46, 6.51, 7.13], [1.74, 4.13, 6.84], [1.73, 0.28, 7.39], [3.46, 1.85, 7.5], [1.73, 0.47, 9.57], [0.0, 5.7, 9.78], [3.47, 2.0, 9.78], [1.73, 3.46, 10.06], [3.47, 2.03, 12.11], [1.73, 7.33, 12.36], [1.73, 3.53, 12.36], [3.47, 5.03, 12.61], [1.73, 3.61, 14.67], [3.47, 1.3, 14.92], [3.47, 5.11, 14.92], [1.73, 6.61, 15.17], [3.47, 5.19, 17.22], [1.73, 2.88, 17.47], [1.73, 6.68, 17.47], [3.47, 0.57, 17.72], [1.73, 6.76, 19.78], [3.47, 4.46, 20.02], [3.47, 0.65, 20.02], [1.73, 2.15, 20.27], [3.47, 0.73, 22.31], [1.73, 5.99, 22.58], [1.74, 2.21, 22.58], [3.47, 3.68, 22.86], [1.73, 2.3, 24.99], [0.0, 0.0, 25.0], [0.0, 3.8, 25.15], [1.73, 5.26, 25.24], [0.0, 3.74, 37.96], [1.74, 2.47, 36.75], [0.0, 3.74, 35.55], [1.74, 2.47, 34.34], [0.0, 3.74, 33.14], [1.74, 2.47, 31.94], [0.0, 3.74, 30.73], [1.74, 2.47, 29.53], [0.0, 3.74, 28.33], [1.74, 2.47, 27.12], [0.0, 6.28, 37.96], [1.74, 5.01, 36.75], [0.0, 6.28, 35.55], [1.74, 5.01, 34.34], [0.0, 6.28, 33.14], [1.74, 5.01, 31.94], [0.0, 6.28, 30.73], [1.74, 5.01, 29.53], [0.0, 6.28, 28.33], [1.74, 5.01, 27.12], [0.0, 1.21, 37.96], [1.74, 7.55, 36.75], [0.0, 1.21, 35.55], [1.74, 7.55, 34.34], [0.0, 1.21, 33.14], [1.74, 7.55, 31.94], [0.0, 1.21, 30.73], [1.74, 7.55, 29.53], [0.0, 1.21, 28.33], [1.74, 7.55, 27.12]], "relaxed_positions_A": [[3.46, 6.51, 7.13], [1.74, 4.13, 6.84], [1.73, 0.28, 7.39], [3.46, 1.85, 7.5], [1.73, 0.47, 9.57], [0.0, 5.7, 9.78], [3.47, 2.0, 9.78], [1.73, 3.46, 10.06], [3.47, 2.03, 12.11], [1.73, 7.33, 12.36], [1.73, 3.53, 12.36], [3.47, 5.03, 12.61], [1.73, 3.61, 14.67], [3.47, 1.3, 14.92], [3.47, 5.11, 14.92], [1.73, 6.61, 15.17], [3.47, 5.19, 17.22], [1.73, 2.88, 17.47], [1.73, 6.68, 17.47], [3.47, 0.57, 17.72], [1.73, 6.76, 19.78], [3.47, 4.46, 20.02], [3.47, 0.65, 20.02], [1.73, 2.15, 20.27], [3.47, 0.73, 22.3], [1.73, 6.01, 22.55], [1.73, 2.21, 22.57], [3.47, 3.69, 22.82], [1.73, 2.3, 24.91], [0.0, -0.01, 25.02], [0.0, 3.82, 25.08], [1.74, 5.27, 25.16], [0.0, 3.74, 38.02], [1.74, 2.47, 36.82], [0.0, 3.74, 35.61], [1.74, 2.47, 34.41], [0.0, 3.74, 33.21], [1.74, 2.48, 31.97], [0.0, 3.74, 30.73], [1.74, 2.49, 29.48], [0.0, 3.73, 28.23], [1.74, 2.38, 27.03], [0.0, 6.28, 38.02], [1.74, 5.01, 36.82], [0.0, 6.28, 35.61], [1.74, 5.01, 34.41], [0.0, 6.28, 33.21], [1.74, 5.0, 31.98], [0.0, 6.26, 30.79], [1.74, 4.99, 29.52], [0.0, 6.26, 28.38], [1.74, 5.1, 27.11], [0.0, 1.2, 38.02], [1.74, 7.55, 36.82], [0.0, 1.2, 35.61], [1.74, 7.55, 34.41], [0.0, 1.2, 33.21], [1.74, 7.55, 32.0], [0.0, 1.22, 30.77], [1.74, 7.55, 29.63], [0.0, 1.22, 28.34], [1.74, 7.54, 27.38]], "largest_force_eV_per_A": 0.026}, "run_times": ["structure search with the learned potential PET-MAD and D3 (62 atoms): 102 s on 16 vCPUs (AMD EPYC).", "r²SCAN+rVV10 potentials and edges of a bulk crystal in our DFT code (4 atoms): 6 s on 16 vCPUs (AMD EPYC).", "HSE06 band edges of a bulk crystal in our DFT code (4 atoms): 16 s on 16 vCPUs (AMD EPYC).", "r²SCAN+rVV10 relaxation of a slab in our DFT code, 3 runs (30 to 62 atoms): 63 to 532 s each on 16 vCPUs (Intel Xeon).", "r²SCAN+rVV10 single point of a slab in our DFT code, 3 runs (30 to 62 atoms): 29 to 407 s each on 16 vCPUs (Intel Xeon)."]}